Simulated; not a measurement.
{"material": "C2/m Ni₃Sn₄(001) on F-43m AlAs(100)", "family": "metals on semiconductors and insulators", "design": {"substrate": "AlAs", "film": "Ni3Sn4", "fit": 1}, "method": "One abrupt interface between two stoichiometric slabs in vacuum, at 0 K, with the film strained to the substrate. Indices are on the axes of each space group's standard setting. Each crystal was relaxed beforehand in r²SCAN+rVV10 in VASP. The learned potential PET-MAD ranked its faces and endings, and with D3 chose the arrangement, and but for magnetic metals and some other magnets set the film's thinning and inner displacements and each slab's far face, which DFT holds as they are. r²SCAN+rVV10 in our DFT code (PAW, 480 eV, dipole correction) relaxed up to 6 Å on each side of the interface, and the same atoms of each slab alone, for up to three pairs of endings. The values are those of the pair with the highest work of separation less the cost of its two cuts, which is the potential's less what the bare slabs gain in DFT. Band edges are those of the unstrained bulk crystals in HSE06, plus any spin–orbit shift from r²SCAN in VASP, lined up by the atoms' potentials in each slab's middle, and followed to the interface along any field there.", "check_against_measurements": {"summary": "The barriers were compared with published measurements on 249 pairs, whatever face was measured and with a pair's two barriers related by its measured gap, and were 0.45 eV off for electrons and 0.53 for holes (root mean square), with the largest misses on wide gaps. Their differences between two substrates under one metal beat predicting none, though for electrons only narrowly without the gaps of over 5 eV, but those between two metals on one substrate didn't: they were 0.44 eV off against 0.38, though 70% of those measured at 0.2 eV or more had the right sign. The works were compared with those of 62 pairs, mostly from liquid drops on ceramics or glass and then raised by 28% (the median by which the solid metals' calculated surface energies exceed their liquids' measured surface tensions), and were 0.76 J/m² too high on average, most of all on nitrides, SiC and diamond, and their differences were worse than predicting none (1.04 against 0.54 J/m²). The dipole is unchecked. Where two metals' barriers were calculated to differ by 0.65 eV or more, the measured difference was typically a third of that, so a ranking of metals is the calculation's, and may not hold in real contacts. The 25 electron barriers that were calculated at 0.6 eV or less, with 1.5 eV or more for holes, were 0.5 eV too low on average. About a fifth of the library was added after this comparison: most of its magnets, ordered alloys and semimetals, every crystal of over 24 atoms, and those with Pr, Nd or a noble gas. Eleven electron barriers with those metals, seven of them Cr's, were then 0.77 eV off, or 0.43 without Cr on BN, which was 2.2 eV too low. Three more were stopped unfinished.", "properties": {"electron barrier": {"bar": "missed, with an error in a change of substrate of 0.63 eV, against a bar of 0.40 and 1.31 for predicting no change", "least_change_taken_as_resolved": "0.65 eV"}, "hole barrier": {"bar": "missed, with an error in a change of substrate of 0.80 eV, against a bar of 0.40 and 1.71 for predicting no change", "least_change_taken_as_resolved": "0.8 eV"}}, "failed": {"a barrier's change between two metals on one substrate": "an error of 0.44 eV, against a bar of 0.40 and 0.38 for predicting no change", "work of separation": "an error in a change of 1.04 J/m², against a bar of 0.45 and 0.54 for predicting no change"}}, "known_limit": "Against measurements of liquid metals on crystals with a gap, this method's works of separation did worse than predicting no change. They are those of ideal, clean faces, and can be many times the measured ones, above all on diamond, SiC and nitrides. Our DFT code often warns that a k-mesh, which is shifted off Γ, lacks the crystal's symmetry. For 107 bulk crystals with that warning, the HSE06 gaps were within 0.1 eV of VASP's. Its effect on the slabs is untested.", "warnings": ["Nothing tests how far the two crystals would react in time, or whether this interface could be grown. Other faces, endings or oxygen contents can give very different values."], "caution": "Some of these results are doubtful; see the notes after them.", "substrate": {"formula": "AlAs", "space_group": "F-43m", "lattice_lengths_A": [5.667, 5.667, 5.667], "face": "(100)", "cells_in_the_ending": 2, "outer_planes_before_relaxing": "Al, As₂ at 1.4 Å, Al₂ at 2.8 Å", "on_the_relaxed_bare_face": "each element's outermost atom lies at a depth of 0.0 Å for As and 0.1 Å for Al", "hse06_gap_eV": 1.98, "r2scan_rvv10_gap_without_spin_orbit_coupling_eV": 1.76, "spin_orbit_coupling_included": true, "bare_ionisation_energy_eV": 5.74, "bare_electron_affinity_eV": 3.76}, "film": {"formula": "Ni3Sn4", "space_group": "C2/m", "lattice_lengths_A": [12.135, 4.041, 5.201], "face": "(001)", "cells_in_the_ending": 1, "outer_planes_before_relaxing": "NiSn, Sn at 0.7 Å, Ni at 1.7 Å, Sn at 2.6 Å", "on_the_relaxed_bare_face": "each element's outermost atom lies at a depth of 0.0 Å for Sn and 0.1 Å for Ni", "note": "The lattice lengths are the unstrained crystal's, and the bare levels the strained film's.", "bare_work_function_eV": 4.43}, "fit": "4 cells of Ni₃Sn₄(001) on 6 of AlAs(100), with [010] along [01-1], in 96.4 Å² and 168 atoms; the film is strained by −0.8% and −0.9% in the plane and +0.9% along its normal", "values": {"electron_barrier_eV": 1.09, "hole_barrier_eV": 0.89, "work_of_separation_J_per_m2": 1.28, "shortest_distance_across_A": 2.34, "interface_dipole_eV": -0.42}, "standard_errors": {}, "definitions": {"electron_barrier_eV": "The substrate's conduction edge less the Fermi level.", "hole_barrier_eV": "The Fermi level less the substrate's valence edge.", "work_of_separation_J_per_m2": "The energy to part the interface into two relaxed slabs, with the film still strained.", "shortest_distance_across_A": "The shortest distance between an atom of the substrate and one of the film.", "interface_dipole_eV": "How far joining raises the film's levels against the substrate's, from where a common vacuum level puts them."}, "search": ["the learned potential PET-MAD, with D3's dispersion, relaxed 32 placings of 2 pairs of endings, and has a work of separation of 1.34 J/m² for this one", "AlAs(100) is made neutral by a partly filled outer plane, and ends, before relaxing and in 2 cells of its face, in Al, As₂ at 1.4 Å, Al₂ at 2.8 Å", "Ni₃Sn₄ ends, before relaxing and in one cell of its face, in NiSn, Sn at 0.7 Å, Ni at 1.7 Å, Sn at 2.6 Å"], "other_endings": ["in the same DFT with AlAs ending in As, Al₂ at 1.4 Å, As₂ at 2.8 Å, which ranks 0.08 J/m² behind: electron barrier 1.11 eV, hole barrier 0.87 eV, dipole −1.37 eV and work of separation 1.51 J/m², with a bare ionisation energy of 6.67 eV for AlAs and Ni–As nearest across (its joined cell's furthest atom, of As, moved 1.17 Å; less sure, for a field in a slab and states deep in a bare slab's gap)"], "bonding": "shortest distance across 2.34 Å (Ni–Al, the film's atom first); contacts within 1.17 times their covalent radii and 0.7 Å of both atoms' shortest: Ni–Al 3.1 per nm² at 2.34–2.46 Å, Ni–As 2.1 per nm² at 2.44–2.48 Å, Sn–As 3.1 per nm² at 2.70–2.95 Å, Sn–Al 6.2 per nm² at 2.77–2.98 Å", "structure": {"cell_A": [[0.0, 8.015, 0.0], [-12.022, -4.007, 0.0], [0.0, 0.0, 46.08]], "symbols": "Al As As Al Al As As Al Al As As Al Al As As Al Al As As Al Al As As Al Al As As Al Al As As Al Al As As Al Al As As Al Al As As Al Al As As Al Al As As Al Al As As Al Al As As Al Al As As Al Al As As Al Al As As Al Al As As Al Al As As Al Al As As Al Ni Sn Sn Ni Sn Sn Ni Ni Sn Sn Ni Sn Sn Ni Ni Sn Sn Ni Sn Sn Ni Ni Sn Sn Ni Sn Sn Ni Ni Sn Sn Ni Sn Sn Ni Ni Sn Sn Ni Sn Sn Ni Ni Sn Sn Ni Sn Sn Ni Ni Sn Sn Ni Sn Sn Ni Ni Sn Sn Ni Sn Sn Ni Ni Sn Sn Ni Sn Sn Ni Ni Sn Sn Ni Sn Sn Ni Ni Sn Sn Ni Sn Sn Ni", "substrate_atoms": 84, "positions_from_the_learned_potential_A": [[-10.02, -2.0, 6.78], [-10.02, 3.73, 6.61], [-6.01, 4.29, 6.61], [-12.02, 4.01, 8.08], [-8.01, 4.0, 8.08], [-8.03, -2.01, 9.53], [-8.0, 2.0, 9.53], [-10.02, -2.0, 10.94], [-10.02, 2.0, 10.94], [-10.02, 4.01, 12.36], [-6.01, 4.01, 12.36], [-8.01, -0.0, 13.77], [-8.01, 4.01, 13.77], [-8.01, -2.0, 15.19], [-8.01, 2.0, 15.19], [-10.02, -2.0, 16.61], [-10.02, 2.0, 16.61], [-10.02, 4.01, 18.02], [-6.01, 4.01, 18.02], [-8.01, 0.01, 19.44], [-8.02, 4.02, 19.43], [-8.02, -2.0, 20.86], [-8.01, 2.02, 20.85], [-6.01, 2.07, 22.27], [-5.96, 6.01, 22.24], [-10.09, 4.03, 23.64], [-5.69, 4.04, 23.67], [-7.84, 4.77, 24.38], [-2.0, 6.01, 6.78], [-2.0, 3.73, 6.61], [-10.02, 0.29, 6.61], [-4.01, 4.01, 8.08], [-0.0, 4.0, 8.08], [-0.02, 6.01, 9.53], [-12.01, -2.01, 9.53], [-2.0, 6.01, 10.94], [-2.0, 2.0, 10.94], [-2.0, 4.01, 12.36], [-10.02, 0.0, 12.36], [-0.0, 0.0, 13.77], [0.0, 4.01, 13.77], [-0.0, 6.01, 15.19], [0.0, 2.0, 15.19], [-2.0, 6.01, 16.61], [-2.0, 2.0, 16.61], [-2.0, 4.01, 18.02], [-10.02, 0.0, 18.02], [-0.01, 8.0, 19.44], [-0.01, 4.01, 19.42], [-0.02, 5.99, 20.86], [-0.04, 2.01, 20.84], [-10.06, -1.98, 22.23], [-10.02, 2.05, 22.23], [-2.4, 3.96, 23.69], [-10.03, 0.03, 23.65], [-0.2, 3.96, 24.61], [-6.01, 2.01, 6.78], [-6.01, -0.28, 6.61], [-2.0, 0.29, 6.61], [-8.01, -0.0, 8.08], [-4.01, -0.0, 8.08], [-4.02, 2.0, 9.53], [-3.99, 6.01, 9.53], [-6.01, 2.0, 10.94], [-6.01, 6.01, 10.94], [-6.01, 0.0, 12.36], [-2.0, 0.0, 12.36], [-4.01, 4.01, 13.77], [-4.01, 0.0, 13.77], [-4.01, 2.0, 15.19], [-4.01, 6.01, 15.19], [-6.01, 2.0, 16.61], [-6.01, -2.0, 16.61], [-6.01, 0.0, 18.02], [-2.0, 0.0, 18.02], [-4.0, 4.0, 19.45], [-4.0, 0.01, 19.42], [-4.0, 1.97, 20.86], [-3.96, 6.03, 20.83], [-2.0, 6.0, 22.33], [-2.02, 1.94, 22.33], [-6.15, 0.02, 23.64], [-1.59, -0.04, 23.76], [-3.92, -0.08, 24.47], [-9.64, 1.92, 39.36], [-8.03, 3.93, 39.47], [-5.21, 1.93, 38.99], [-7.5, 1.92, 37.93], [-9.85, 1.93, 36.91], [-7.06, 3.93, 36.37], [-5.39, 1.93, 36.21], [-5.01, 3.93, 34.56], [-9.31, 3.93, 34.45], [-6.54, 1.93, 33.81], [-8.86, 1.91, 32.86], [-5.16, 3.9, 31.91], [-8.41, 3.9, 31.27], [-6.7, 1.89, 31.16], [-6.3, 3.89, 29.55], [-4.62, 1.89, 29.34], [-7.85, 1.86, 28.85], [-10.21, 1.86, 27.8], [-6.44, 3.85, 26.8], [-9.8, 3.87, 26.31], [-8.04, 1.93, 26.41], [-9.64, -2.08, 39.36], [-8.03, -0.08, 39.47], [-5.21, 5.93, 38.99], [-7.5, -2.08, 37.93], [-9.85, -2.08, 36.91], [-7.06, -0.08, 36.37], [-5.39, 5.94, 36.21], [-5.01, -0.07, 34.56], [-9.31, -0.07, 34.45], [-6.54, -2.08, 33.81], [-8.86, -2.1, 32.86], [-5.16, -0.11, 31.91], [-8.41, -0.11, 31.27], [-6.7, -2.12, 31.16], [-6.28, -0.1, 29.55], [-4.62, 5.92, 29.34], [-7.85, -2.1, 28.89], [-10.22, -2.12, 27.83], [-6.49, -0.17, 26.5], [-9.51, -0.15, 26.29], [-8.08, -2.23, 26.44], [-3.63, 3.93, 39.36], [-2.02, 5.93, 39.47], [-11.23, -0.08, 38.99], [-1.49, 3.93, 37.93], [-3.84, 3.93, 36.91], [-1.05, 5.93, 36.37], [-11.4, -0.08, 36.21], [-11.02, 1.93, 34.56], [-3.3, 5.94, 34.45], [-0.53, 3.93, 33.81], [-2.85, 3.91, 32.86], [-11.17, 1.9, 31.91], [-2.4, 5.9, 31.27], [-0.68, 3.89, 31.16], [-0.34, 5.91, 29.48], [-10.68, -0.11, 29.38], [-1.82, 3.9, 28.72], [-4.17, 3.92, 27.8], [-0.47, 5.98, 26.76], [-3.72, 5.8, 26.2], [-1.96, 3.92, 26.13], [-3.63, -0.08, 39.36], [-2.02, 1.93, 39.47], [-11.23, 3.93, 38.99], [-1.49, -0.08, 37.93], [-3.84, -0.07, 36.91], [-1.05, 1.93, 36.37], [-11.4, 3.93, 36.21], [-11.02, -2.08, 34.56], [-3.3, 1.93, 34.45], [-0.53, -0.08, 33.81], [-2.85, -0.1, 32.86], [-11.17, -2.11, 31.91], [-2.4, 1.89, 31.27], [-0.68, -0.11, 31.16], [-0.34, 1.88, 29.48], [-10.67, 3.89, 29.4], [-1.9, -0.1, 28.72], [-4.23, -0.1, 27.71], [-0.46, 1.85, 26.75], [-3.72, 2.03, 26.22], [-2.1, -0.08, 26.13]], "relaxed_positions_A": [[-10.02, -2.0, 6.78], [-10.02, 3.73, 6.61], [-6.01, 4.29, 6.61], [-12.02, 4.01, 8.08], [-8.01, 4.0, 8.08], [-8.03, -2.01, 9.53], [-8.0, 2.0, 9.53], [-10.02, -2.0, 10.94], [-10.02, 2.0, 10.94], [-10.02, 4.01, 12.36], [-6.01, 4.01, 12.36], [-8.01, 0.0, 13.77], [-8.01, 4.01, 13.77], [-8.01, -2.0, 15.19], [-8.01, 2.0, 15.19], [-10.02, -2.0, 16.61], [-10.02, 2.0, 16.61], [-10.02, 4.01, 18.02], [-6.01, 4.01, 18.02], [-8.02, 0.0, 19.44], [-8.02, 4.01, 19.44], [-8.02, -2.0, 20.87], [-8.02, 2.01, 20.86], [-6.01, 2.05, 22.27], [-5.96, 6.02, 22.23], [-10.08, 4.02, 23.67], [-5.67, 4.04, 23.65], [-7.82, 4.67, 24.43], [-2.0, 6.01, 6.78], [-2.0, 3.73, 6.61], [-10.02, 0.29, 6.61], [-4.01, 4.01, 8.08], [-0.0, 4.0, 8.08], [-0.02, 6.01, 9.53], [-12.01, -2.01, 9.53], [-2.0, 6.01, 10.94], [-2.0, 2.0, 10.94], [-2.0, 4.01, 12.36], [-10.02, 0.0, 12.36], [0.0, 0.0, 13.77], [0.0, 4.01, 13.77], [0.0, 6.01, 15.19], [0.0, 2.0, 15.19], [-2.0, 6.01, 16.61], [-2.0, 2.0, 16.61], [-2.0, 4.01, 18.02], [-10.02, 0.0, 18.02], [-0.01, 8.0, 19.45], [-0.0, 4.01, 19.43], [-0.02, 5.99, 20.87], [-0.05, 2.01, 20.86], [-10.07, -1.99, 22.25], [-10.02, 2.03, 22.26], [-2.4, 3.97, 23.72], [-10.04, 0.01, 23.7], [-0.21, 3.97, 24.69], [-6.01, 2.01, 6.78], [-6.01, -0.28, 6.61], [-2.0, 0.29, 6.61], [-8.01, -0.0, 8.08], [-4.01, -0.0, 8.08], [-4.02, 2.0, 9.53], [-3.99, 6.01, 9.53], [-6.01, 2.0, 10.94], [-6.01, 6.01, 10.94], [-6.01, 0.0, 12.36], [-2.0, 0.0, 12.36], [-4.01, 4.01, 13.77], [-4.01, 0.0, 13.77], [-4.01, 2.0, 15.19], [-4.01, 6.01, 15.19], [-6.01, 2.0, 16.61], [-6.01, -2.0, 16.61], [-6.01, 0.0, 18.02], [-2.0, 0.0, 18.02], [-4.0, 4.0, 19.45], [-4.0, 0.01, 19.42], [-3.99, 1.98, 20.86], [-3.95, 6.04, 20.83], [-2.0, 6.0, 22.35], [-2.02, 1.95, 22.35], [-6.16, 0.02, 23.66], [-1.54, -0.03, 23.78], [-3.89, -0.06, 24.4], [-9.62, 1.93, 39.4], [-8.02, 3.93, 39.51], [-5.2, 1.93, 39.03], [-7.48, 1.93, 37.96], [-9.83, 1.93, 36.94], [-7.04, 3.93, 36.41], [-5.37, 1.93, 36.25], [-4.99, 3.94, 34.6], [-9.29, 3.94, 34.49], [-6.52, 1.93, 33.85], [-8.84, 1.91, 32.9], [-5.14, 3.9, 31.95], [-8.39, 3.9, 31.31], [-6.68, 1.89, 31.2], [-6.26, 3.9, 29.57], [-4.58, 1.89, 29.39], [-7.84, 1.87, 28.87], [-10.21, 1.87, 27.82], [-6.43, 3.85, 26.84], [-9.82, 3.89, 26.35], [-8.05, 1.95, 26.44], [-9.62, -2.08, 39.4], [-8.02, -0.07, 39.51], [-5.2, 5.94, 39.03], [-7.48, -2.08, 37.96], [-9.83, -2.08, 36.94], [-7.04, -0.07, 36.41], [-5.37, 5.94, 36.25], [-4.99, -0.07, 34.6], [-9.29, -0.07, 34.49], [-6.52, -2.08, 33.85], [-8.84, -2.1, 32.9], [-5.14, -0.1, 31.95], [-8.39, -0.11, 31.31], [-6.68, -2.11, 31.2], [-6.25, -0.1, 29.56], [-4.58, 5.92, 29.4], [-7.82, -2.09, 28.9], [-10.21, -2.1, 27.84], [-6.49, -0.15, 26.59], [-9.5, -0.14, 26.34], [-8.08, -2.23, 26.47], [-3.61, 3.93, 39.4], [-2.0, 5.94, 39.51], [-11.21, -0.07, 39.03], [-1.47, 3.93, 37.96], [-3.82, 3.94, 36.94], [-1.03, 5.94, 36.41], [-11.38, -0.07, 36.25], [-11.0, 1.93, 34.6], [-3.28, 5.94, 34.49], [-0.51, 3.93, 33.85], [-2.83, 3.91, 32.9], [-11.15, 1.9, 31.95], [-2.38, 5.9, 31.31], [-0.67, 3.9, 31.2], [-0.31, 5.92, 29.49], [-10.68, -0.11, 29.39], [-1.82, 3.91, 28.77], [-4.16, 3.92, 27.85], [-0.5, 5.97, 26.8], [-3.79, 5.83, 26.22], [-2.04, 3.92, 26.17], [-3.61, -0.08, 39.4], [-2.0, 1.93, 39.51], [-11.21, 3.93, 39.03], [-1.47, -0.08, 37.96], [-3.82, -0.07, 36.94], [-1.03, 1.93, 36.41], [-11.38, 3.94, 36.25], [-11.0, -2.07, 34.6], [-3.28, 1.93, 34.49], [-0.51, -0.08, 33.85], [-2.83, -0.09, 32.9], [-11.15, -2.11, 31.95], [-2.38, 1.89, 31.31], [-0.67, -0.11, 31.2], [-0.32, 1.88, 29.49], [-10.65, 3.9, 29.42], [-1.89, -0.1, 28.74], [-4.24, -0.11, 27.79], [-0.49, 1.87, 26.78], [-3.78, 2.0, 26.26], [-2.15, -0.09, 26.14]], "largest_force_eV_per_A": 0.016}, "notes_on_the_results": {"warnings": ["AlAs's bare levels, and so the dipole, are those of its partly filled plane, and may be far from a real surface's. So may the line-up, where the crystals hardly bond.", "Alone, the slab of AlAs has rearranged, moving an atom of Al by 1.4 Å. Its bare levels are that slab's, and the work is measured against it."]}, "run_times": ["structure search with the learned potential PET-MAD and D3 (168 atoms): 449 s on 16 vCPUs (AMD EPYC).", "r²SCAN+rVV10 potentials and edges of a bulk crystal in our DFT code (2 atoms): 4 s on 16 vCPUs (AMD EPYC).", "HSE06 band edges of a bulk crystal in our DFT code (2 atoms): 6 s on 16 vCPUs (AMD EPYC).", "r²SCAN+rVV10 relaxation of a slab in our DFT code, 5 runs (84 to 168 atoms): 88 to 1,125 s each on 16 vCPUs (AMD EPYC, Intel Xeon).", "r²SCAN+rVV10 single point of a slab in our DFT code, 2 runs (168 atoms): 431 to 689 s each on 60 vCPUs (Intel Xeon).", "r²SCAN+rVV10 single point of a slab in our DFT code, 3 runs (84 atoms): 73 to 148 s each on 16 vCPUs (AMD EPYC)."]}